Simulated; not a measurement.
{"material": "P6₃/mmc BN(0001) on R-3m AgInO₂(01-12)", "family": "junctions of semiconductors and insulators", "design": {"substrate": "AgInO2", "film": "BN", "fit": 1}, "method": "One abrupt interface between two stoichiometric slabs in vacuum, at 0 K, with the film strained to the substrate. Indices are on the axes of each space group's standard setting. Each crystal was relaxed beforehand in r²SCAN+rVV10 in VASP. The learned potential PET-MAD ranked its faces and endings, and with D3 chose the arrangement, and but for magnetic metals and some other magnets set the film's thinning and inner displacements and each slab's far face, which DFT holds as they are. r²SCAN+rVV10 in our DFT code (PAW, 480 eV, dipole correction) relaxed up to 6 Å on each side of the interface, and the same atoms of each slab alone, for up to three pairs of endings. The values are those of the pair with the highest work of separation less the cost of its two cuts, which is the potential's less what the bare slabs gain in DFT. Band edges are those of the unstrained bulk crystals in HSE06, plus any spin–orbit shift from r²SCAN in VASP, lined up by the atoms' potentials in each slab's middle, and followed to the interface along any field there.", "check_against_measurements": {"summary": "The valence offsets were compared with published measurements on 103 pairs, whatever face was measured, and the conduction offsets on 40, many of them derived from measured gaps. They were 0.91 and 0.93 eV off (root mean square). Half of the valence offsets were within 0.38 eV, but 19 missed by over 1 eV, and the worst by 3.9 eV. Sorted afterwards, those with a face that is said to be made neutral by a partly filled plane, or with a warning of a field, did no better than predicting no change, and those with a gap of over 6 eV were about 1.2 eV off. The work and the dipole are unchecked. About a fifth of the library was added after this comparison: most of its magnets, ordered alloys and semimetals, every crystal of over 24 atoms, and those with Pr, Nd or a noble gas.", "properties": {"valence offset": {"bar": "missed, with a mean error in a change of 0.92 eV, against a bar of 0.35 and 1.76 for predicting no change", "least_change_taken_as_resolved": "0.95 eV"}, "conduction offset": {"bar": "missed, with a mean error in a change of 0.70 eV, against a bar of 0.35 and 1.42 for predicting no change", "least_change_taken_as_resolved": "0.95 eV"}}}, "known_limit": "Our DFT code often warns that a k-mesh, which is shifted off Γ, lacks the crystal's symmetry. For 107 bulk crystals with that warning, the HSE06 gaps were within 0.1 eV of VASP's. Its effect on the slabs is untested.", "warnings": ["Nothing tests how far the two crystals would react in time, or whether this interface could be grown. Other faces, endings or oxygen contents can give very different values."], "substrate": {"formula": "AgInO2", "space_group": "R-3m", "lattice_lengths_A": [3.275, 3.275, 18.912], "face": "(01-12)", "cells_in_the_ending": 1, "outer_planes_before_relaxing": "O, AgIn at 0.6 Å, O at 1.2 Å, O at 2.7 Å", "on_the_relaxed_bare_face": "each element's outermost atom lies at a depth of 0.0 Å for O, 0.6 Å for In and 0.7 Å for Ag", "hse06_gap_eV": 1.62, "r2scan_rvv10_gap_without_spin_orbit_coupling_eV": 0.7, "spin_orbit_coupling_included": true, "bare_ionisation_energy_eV": 6.28, "bare_electron_affinity_eV": 4.66}, "film": {"formula": "BN", "space_group": "P6_3/mmc", "lattice_lengths_A": [2.502, 2.502, 6.471], "face": "(0001)", "cells_in_the_ending": 1, "outer_planes_before_relaxing": "BN, BN at 3.2 Å", "on_the_relaxed_bare_face": "each element's outermost atom lies at a depth of 0.0 Å for B and 0.0 Å for N", "note": "The lattice lengths are the unstrained crystal's, and the bare levels the strained film's.", "hse06_gap_eV": 5.52, "r2scan_rvv10_gap_without_spin_orbit_coupling_eV": 4.72, "spin_orbit_coupling_included": false, "bare_ionisation_energy_eV": 6.58, "bare_electron_affinity_eV": 1.06}, "fit": "12 cells of BN(0001) on 3 of AgInO₂(01-12), with [11-20] along [20-2-1], in 64.7 Å² and 252 atoms; the film is strained by +3.3% and −3.8% in the plane and +0.5% along its normal", "values": {"valence_offset_eV": -0.14, "conduction_offset_eV": 3.76, "work_of_separation_J_per_m2": 0.48, "shortest_distance_across_A": 1.58, "interface_dipole_eV": 0.16, "alignment": "between types I and II, as the two valence edges are nearly level"}, "standard_errors": {}, "definitions": {"valence_offset_eV": "The film's valence edge less the substrate's.", "conduction_offset_eV": "The film's conduction edge less the substrate's.", "work_of_separation_J_per_m2": "The energy to part the interface into two relaxed slabs, with the film still strained.", "shortest_distance_across_A": "The shortest distance between an atom of the substrate and one of the film.", "interface_dipole_eV": "How far joining raises the film's levels against the substrate's, from where a common vacuum level puts them."}, "search": ["the learned potential PET-MAD, with D3's dispersion, relaxed 32 placings, and has a work of separation of 0.44 J/m² for this one", "AgInO₂ ends, before relaxing and in one cell of its face, in O, AgIn at 0.6 Å, O at 1.2 Å, O at 2.7 Å", "BN ends, before relaxing and in one cell of its face, in BN, BN at 3.2 Å"], "other_endings": [], "bonding": "shortest distance across 1.58 Å (B–O, the film's atom first); contacts within 1.17 times their covalent radii and 0.7 Å of both atoms' shortest: B–O 1.5 per nm² at 1.58 Å", "structure": {"cell_A": [[3.275, 6.582, 0.0], [-6.551, 6.582, 0.0], [0.0, 0.0, 56.0]], "symbols": "O Ag In O O Ag In O O Ag In O O Ag In O O Ag In O O Ag In O O Ag In O O Ag In O O Ag In O O Ag In O O Ag In O O Ag In O O Ag In O O Ag In O O Ag In O O Ag In O O Ag In O O Ag In O O Ag In O O Ag In O O Ag In O O Ag In O O Ag In O O Ag In O O Ag In O O Ag In O O Ag In O B N B N B N B N B N B N B N B N B N B N B N B N B N B N B N B N B N B N B N B N B N B N B N B N B N B N B N B N B N B N B N B N B N B N B N B N B N B N B N B N B N B N B N B N B N B N B N B N B N B N B N B N B N B N B N B N B N B N B N B N B N B N B N B N B N B N B N B N B N B N B N B N", "substrate_atoms": 108, "positions_from_the_learned_potential_A": [[-3.28, 8.63, 7.05], [-3.27, 6.66, 7.74], [-1.64, 9.75, 7.69], [-3.28, 11.18, 8.15], [-1.64, 9.46, 9.82], [-1.64, 7.47, 10.41], [-3.28, 10.78, 10.32], [-4.91, 5.47, 10.94], [-3.28, 10.26, 12.45], [-3.28, 8.27, 13.05], [-4.91, 4.98, 13.05], [-3.28, 12.87, 13.64], [-1.64, 11.08, 15.17], [-1.64, 9.09, 15.77], [-3.28, 12.38, 15.77], [-1.64, 7.1, 16.36], [-3.28, 11.89, 17.89], [-3.28, 9.9, 18.48], [-1.64, 6.61, 18.48], [-3.28, 7.92, 19.08], [-4.91, 6.12, 20.6], [-1.64, 10.72, 21.2], [-3.28, 7.43, 21.2], [-1.64, 8.73, 21.8], [-3.28, 6.94, 23.32], [-3.28, 11.53, 23.92], [-1.64, 8.24, 23.92], [-3.28, 9.55, 24.51], [-1.65, 7.77, 26.05], [-4.91, 5.75, 26.6], [-3.28, 9.05, 26.63], [-1.65, 10.35, 27.21], [-3.27, 8.66, 28.84], [-3.27, 6.59, 29.16], [-1.6, 9.97, 29.32], [-3.29, 11.12, 30.1], [-0.0, 2.05, 7.05], [0.0, 0.08, 7.74], [-4.91, 9.75, 7.69], [-0.0, 4.59, 8.15], [-4.91, 9.46, 9.82], [-4.91, 7.47, 10.41], [0.0, 4.2, 10.32], [1.64, 5.47, 10.94], [0.0, 3.68, 12.45], [0.0, 1.69, 13.05], [1.64, 4.98, 13.05], [0.0, 6.29, 13.64], [1.64, 4.49, 15.17], [-4.91, 9.09, 15.77], [0.0, 5.8, 15.77], [-4.91, 7.1, 16.36], [0.0, 5.31, 17.89], [0.0, 3.32, 18.48], [-4.91, 6.61, 18.48], [0.0, 1.33, 19.08], [1.64, 6.12, 20.6], [1.64, 4.14, 21.2], [0.0, 0.85, 21.2], [-4.91, 8.73, 21.8], [0.0, 0.36, 23.32], [0.0, 4.95, 23.92], [-4.91, 8.24, 23.92], [0.0, 2.96, 24.51], [-4.9, 7.75, 26.05], [1.64, 5.74, 26.59], [0.0, 2.44, 26.62], [1.65, 3.75, 27.21], [-0.03, 2.0, 28.8], [3.23, 6.52, 29.23], [1.6, 3.35, 29.32], [0.0, 4.59, 29.79], [-0.0, 8.63, 7.05], [0.0, 6.66, 7.74], [-1.64, 3.17, 7.69], [-3.28, 4.59, 8.15], [-1.64, 2.88, 9.82], [1.64, 7.47, 10.41], [-3.28, 4.2, 10.32], [-1.64, 5.47, 10.94], [-3.28, 3.68, 12.45], [0.0, 8.27, 13.05], [-1.64, 4.98, 13.05], [-3.28, 6.29, 13.64], [-1.64, 4.49, 15.17], [-1.64, 2.51, 15.77], [-3.28, 5.8, 15.77], [1.64, 7.1, 16.36], [-3.28, 5.31, 17.89], [-3.28, 3.32, 18.48], [1.64, 6.61, 18.48], [0.0, 7.92, 19.08], [-1.64, 6.12, 20.6], [-1.64, 4.14, 21.2], [0.0, 7.43, 21.2], [-1.64, 2.15, 21.8], [0.0, 6.94, 23.32], [-3.28, 4.95, 23.92], [-1.64, 1.66, 23.92], [0.0, 9.55, 24.51], [1.63, 7.74, 26.04], [-1.63, 5.75, 26.54], [-0.01, 9.04, 26.62], [-1.63, 3.76, 27.11], [0.02, 8.62, 28.8], [0.04, 6.56, 29.14], [-1.64, 3.46, 29.22], [-3.27, 4.62, 29.8], [-3.11, 7.99, 48.95], [-3.0, 6.54, 48.95], [-3.07, 6.5, 45.61], [-3.18, 7.95, 45.61], [-3.15, 7.98, 42.26], [-3.04, 6.53, 42.26], [-3.04, 6.52, 39.01], [-3.15, 7.97, 39.01], [-3.1, 8.01, 35.67], [-2.99, 6.56, 35.69], [-3.03, 6.53, 32.43], [-3.13, 7.99, 32.3], [-4.48, 10.18, 48.95], [-4.37, 8.73, 48.95], [-4.43, 8.69, 45.61], [-4.54, 10.14, 45.61], [-4.51, 10.17, 42.26], [-4.4, 8.72, 42.26], [-4.41, 8.72, 39.01], [-4.52, 10.17, 39.01], [-4.46, 10.21, 35.67], [-4.35, 8.75, 35.68], [-4.39, 8.74, 32.31], [-4.52, 10.17, 32.04], [0.71, 5.79, 48.95], [0.82, 4.34, 48.95], [0.75, 4.3, 45.61], [0.64, 5.75, 45.61], [0.67, 5.79, 42.26], [0.78, 4.34, 42.26], [0.78, 4.33, 39.01], [0.67, 5.78, 39.01], [0.73, 5.82, 35.67], [0.83, 4.37, 35.68], [0.8, 4.34, 32.29], [0.69, 5.8, 32.33], [-0.66, 7.99, 48.95], [-0.55, 6.54, 48.95], [-0.61, 6.5, 45.61], [-0.72, 7.95, 45.61], [-0.69, 7.98, 42.26], [-0.58, 6.53, 42.26], [-0.58, 6.52, 39.01], [-0.69, 7.97, 39.01], [-0.64, 8.01, 35.67], [-0.53, 6.56, 35.68], [-0.57, 6.53, 32.36], [-0.67, 7.98, 32.29], [-4.2, 5.79, 48.95], [-4.1, 4.34, 48.95], [-4.16, 4.3, 45.61], [-4.27, 5.75, 45.61], [-4.24, 5.79, 42.26], [-4.13, 4.34, 42.26], [-4.13, 4.33, 39.01], [-4.24, 5.78, 39.01], [-4.19, 5.82, 35.69], [-4.08, 4.37, 35.69], [-4.11, 4.33, 32.31], [-4.24, 5.78, 32.45], [-5.57, 7.99, 48.95], [-5.46, 6.54, 48.95], [-5.52, 6.5, 45.61], [-5.64, 7.95, 45.61], [-5.6, 7.98, 42.26], [-5.5, 6.53, 42.26], [-5.5, 6.52, 39.01], [-5.61, 7.97, 39.01], [-5.55, 8.01, 35.69], [-5.44, 6.56, 35.69], [-5.5, 6.53, 32.41], [-5.58, 8.0, 32.5], [-0.38, 3.6, 48.95], [-0.27, 2.15, 48.95], [-0.34, 2.11, 45.61], [-0.45, 3.56, 45.61], [-0.42, 3.59, 42.26], [-0.31, 2.14, 42.26], [-0.31, 2.13, 39.01], [-0.42, 3.59, 39.01], [-0.37, 3.63, 35.69], [-0.26, 2.17, 35.7], [-0.29, 2.15, 32.51], [-0.4, 3.6, 32.55], [-1.75, 5.79, 48.95], [-1.64, 4.34, 48.95], [-1.7, 4.3, 45.61], [-1.81, 5.75, 45.61], [-1.78, 5.79, 42.26], [-1.67, 4.34, 42.26], [-1.68, 4.33, 39.01], [-1.79, 5.78, 39.01], [-1.73, 5.82, 35.69], [-1.62, 4.37, 35.7], [-1.66, 4.34, 32.54], [-1.77, 5.79, 32.48], [-2.02, 10.18, 48.95], [-1.91, 8.73, 48.95], [-1.98, 8.69, 45.61], [-2.09, 10.14, 45.61], [-2.06, 10.17, 42.26], [-1.95, 8.72, 42.26], [-1.95, 8.72, 39.01], [-2.06, 10.17, 39.01], [-2.01, 10.21, 35.66], [-1.9, 8.75, 35.66], [-1.93, 8.72, 32.21], [-2.0, 10.16, 32.0], [-3.39, 12.37, 48.95], [-3.28, 10.92, 48.95], [-3.34, 10.89, 45.61], [-3.45, 12.34, 45.61], [-3.42, 12.37, 42.26], [-3.31, 10.92, 42.26], [-3.31, 10.91, 39.01], [-3.42, 12.36, 39.01], [-3.37, 12.4, 35.67], [-3.26, 10.95, 35.66], [-3.3, 10.97, 31.66], [-3.41, 12.4, 32.21], [1.8, 7.99, 48.95], [1.91, 6.54, 48.95], [1.85, 6.5, 45.61], [1.73, 7.95, 45.61], [1.76, 7.98, 42.26], [1.87, 6.53, 42.26], [1.87, 6.52, 39.01], [1.76, 7.97, 39.01], [1.82, 8.01, 35.69], [1.93, 6.56, 35.67], [1.89, 6.54, 32.31], [1.78, 7.99, 32.42], [-2.84, 3.6, 48.95], [0.54, 8.73, 48.95], [0.48, 8.69, 45.61], [-2.91, 3.56, 45.61], [-2.88, 3.59, 42.26], [0.51, 8.72, 42.26], [0.51, 8.72, 39.01], [-2.88, 3.59, 39.01], [-2.83, 3.62, 35.69], [0.56, 8.75, 35.69], [0.52, 8.73, 32.42], [-2.86, 3.59, 32.52]], "relaxed_positions_A": [[-3.28, 8.63, 7.05], [-3.27, 6.66, 7.74], [-1.64, 9.75, 7.69], [-3.28, 11.18, 8.15], [-1.64, 9.46, 9.82], [-1.64, 7.47, 10.41], [-3.28, 10.78, 10.32], [-4.91, 5.47, 10.94], [-3.28, 10.26, 12.45], [-3.28, 8.27, 13.05], [-4.91, 4.98, 13.05], [-3.28, 12.87, 13.64], [-1.64, 11.08, 15.17], [-1.64, 9.09, 15.77], [-3.28, 12.38, 15.77], [-1.64, 7.1, 16.36], [-3.28, 11.89, 17.89], [-3.28, 9.9, 18.48], [-1.64, 6.61, 18.48], [-3.28, 7.92, 19.08], [-4.91, 6.12, 20.6], [-1.64, 10.72, 21.2], [-3.28, 7.43, 21.2], [-1.64, 8.73, 21.8], [-3.28, 6.94, 23.32], [-3.28, 11.53, 23.92], [-1.64, 8.24, 23.92], [-3.28, 9.55, 24.51], [-1.64, 7.77, 26.04], [-4.92, 5.77, 26.62], [-3.28, 9.06, 26.64], [-1.66, 10.36, 27.21], [-3.27, 8.67, 28.83], [-3.27, 6.62, 29.16], [-1.61, 9.99, 29.35], [-3.3, 11.16, 30.04], [-0.0, 2.05, 7.05], [0.0, 0.08, 7.74], [-4.91, 9.75, 7.69], [0.0, 4.59, 8.15], [-4.91, 9.46, 9.82], [-4.91, 7.47, 10.41], [0.0, 4.2, 10.32], [1.64, 5.47, 10.94], [0.0, 3.68, 12.45], [0.0, 1.69, 13.05], [1.64, 4.98, 13.05], [0.0, 6.29, 13.64], [1.64, 4.49, 15.17], [-4.91, 9.09, 15.77], [0.0, 5.8, 15.77], [-4.91, 7.1, 16.36], [0.0, 5.31, 17.89], [0.0, 3.32, 18.48], [-4.91, 6.61, 18.48], [0.0, 1.33, 19.08], [1.64, 6.12, 20.6], [1.64, 4.14, 21.2], [0.0, 0.85, 21.2], [-4.91, 8.73, 21.8], [0.0, 0.36, 23.32], [0.0, 4.95, 23.92], [-4.91, 8.24, 23.92], [0.0, 2.96, 24.51], [-4.91, 7.76, 26.05], [1.64, 5.75, 26.61], [0.0, 2.46, 26.63], [1.65, 3.77, 27.21], [-0.03, 2.02, 28.81], [3.23, 6.56, 29.27], [1.6, 3.37, 29.35], [-0.01, 4.62, 29.74], [-0.0, 8.63, 7.05], [0.0, 6.66, 7.74], [-1.64, 3.17, 7.69], [-3.28, 4.59, 8.15], [-1.64, 2.88, 9.82], [1.64, 7.47, 10.41], [-3.28, 4.2, 10.32], [-1.64, 5.47, 10.94], [-3.28, 3.68, 12.45], [0.0, 8.27, 13.05], [-1.64, 4.98, 13.05], [-3.28, 6.29, 13.64], [-1.64, 4.49, 15.17], [-1.64, 2.51, 15.77], [-3.28, 5.8, 15.77], [1.64, 7.1, 16.36], [-3.28, 5.31, 17.89], [-3.28, 3.32, 18.48], [1.64, 6.61, 18.48], [0.0, 7.92, 19.08], [-1.64, 6.12, 20.6], [-1.64, 4.14, 21.2], [0.0, 7.43, 21.2], [-1.64, 2.15, 21.8], [0.0, 6.94, 23.32], [-3.28, 4.95, 23.92], [-1.64, 1.66, 23.92], [0.0, 9.55, 24.51], [1.63, 7.75, 26.04], [-1.64, 5.76, 26.56], [-0.01, 9.06, 26.63], [-1.64, 3.77, 27.11], [0.02, 8.64, 28.81], [0.02, 6.59, 29.15], [-1.64, 3.48, 29.24], [-3.27, 4.65, 29.75], [-3.16, 7.96, 48.85], [-3.05, 6.51, 48.85], [-3.11, 6.47, 45.51], [-3.22, 7.92, 45.51], [-3.19, 7.95, 42.16], [-3.08, 6.5, 42.16], [-3.09, 6.5, 38.91], [-3.2, 7.95, 38.91], [-3.09, 8.01, 35.63], [-2.98, 6.56, 35.65], [-3.04, 6.5, 32.42], [-3.14, 7.96, 32.26], [-4.52, 10.16, 48.85], [-4.41, 8.7, 48.85], [-4.48, 8.67, 45.51], [-4.59, 10.12, 45.51], [-4.56, 10.15, 42.16], [-4.45, 8.7, 42.16], [-4.45, 8.69, 38.91], [-4.56, 10.14, 38.91], [-4.45, 10.21, 35.63], [-4.34, 8.76, 35.64], [-4.4, 8.71, 32.26], [-4.53, 10.14, 31.95], [0.66, 5.77, 48.85], [0.77, 4.32, 48.85], [0.71, 4.28, 45.51], [0.6, 5.73, 45.51], [0.63, 5.76, 42.16], [0.74, 4.31, 42.16], [0.74, 4.3, 38.91], [0.63, 5.75, 38.91], [0.73, 5.82, 35.63], [0.84, 4.37, 35.64], [0.78, 4.32, 32.24], [0.68, 5.77, 32.29], [-0.7, 7.96, 48.85], [-0.59, 6.51, 48.85], [-0.66, 6.47, 45.51], [-0.77, 7.92, 45.51], [-0.74, 7.95, 42.16], [-0.63, 6.5, 42.16], [-0.63, 6.5, 38.91], [-0.74, 7.95, 38.91], [-0.63, 8.01, 35.63], [-0.52, 6.56, 35.63], [-0.57, 6.5, 32.34], [-0.68, 7.96, 32.25], [-4.25, 5.77, 48.85], [-4.14, 4.32, 48.85], [-4.2, 4.28, 45.51], [-4.31, 5.73, 45.51], [-4.28, 5.76, 42.16], [-4.17, 4.31, 42.16], [-4.18, 4.3, 38.91], [-4.29, 5.75, 38.91], [-4.18, 5.82, 35.65], [-4.07, 4.37, 35.65], [-4.12, 4.31, 32.27], [-4.25, 5.76, 32.44], [-5.61, 7.96, 48.85], [-5.5, 6.51, 48.85], [-5.57, 6.47, 45.51], [-5.68, 7.92, 45.51], [-5.65, 7.95, 42.16], [-5.54, 6.5, 42.16], [-5.54, 6.5, 38.91], [-5.65, 7.95, 38.91], [-5.54, 8.01, 35.65], [-5.43, 6.56, 35.66], [-5.5, 6.51, 32.4], [-5.59, 7.97, 32.49], [-0.43, 3.57, 48.85], [-0.32, 2.12, 48.85], [-0.38, 2.08, 45.51], [-0.49, 3.54, 45.51], [-0.46, 3.57, 42.16], [-0.35, 2.12, 42.16], [-0.36, 2.11, 38.91], [-0.47, 3.56, 38.91], [-0.36, 3.63, 35.66], [-0.25, 2.17, 35.67], [-0.3, 2.13, 32.5], [-0.4, 3.58, 32.52], [-1.79, 5.77, 48.85], [-1.68, 4.32, 48.85], [-1.75, 4.28, 45.51], [-1.86, 5.73, 45.51], [-1.83, 5.76, 42.16], [-1.72, 4.31, 42.16], [-1.72, 4.3, 38.91], [-1.83, 5.75, 38.91], [-1.72, 5.82, 35.65], [-1.61, 4.37, 35.67], [-1.67, 4.32, 32.53], [-1.78, 5.77, 32.46], [-2.06, 10.16, 48.85], [-1.96, 8.7, 48.85], [-2.02, 8.67, 45.51], [-2.13, 10.12, 45.51], [-2.1, 10.15, 42.16], [-1.99, 8.7, 42.16], [-1.99, 8.69, 38.91], [-2.1, 10.14, 38.91], [-2.0, 10.21, 35.63], [-1.89, 8.76, 35.61], [-1.93, 8.69, 32.15], [-2.0, 10.14, 31.9], [-3.43, 12.35, 48.85], [-3.32, 10.9, 48.85], [-3.38, 10.86, 45.51], [-3.5, 12.31, 45.51], [-3.47, 12.34, 42.16], [-3.36, 10.89, 42.16], [-3.36, 10.88, 38.91], [-3.47, 12.34, 38.91], [-3.36, 12.4, 35.63], [-3.25, 10.95, 35.62], [-3.31, 10.96, 31.61], [-3.42, 12.37, 32.19], [1.76, 7.96, 48.85], [1.87, 6.51, 48.85], [1.8, 6.47, 45.51], [1.69, 7.92, 45.51], [1.72, 7.95, 42.16], [1.83, 6.5, 42.16], [1.83, 6.5, 38.91], [1.72, 7.95, 38.91], [1.83, 8.01, 35.65], [1.94, 6.56, 35.64], [1.89, 6.51, 32.29], [1.77, 7.97, 32.41], [-2.88, 3.57, 48.85], [0.5, 8.7, 48.85], [0.44, 8.67, 45.51], [-2.95, 3.54, 45.51], [-2.92, 3.57, 42.16], [0.47, 8.7, 42.16], [0.46, 8.69, 38.91], [-2.92, 3.56, 38.91], [-2.82, 3.63, 35.66], [0.57, 8.76, 35.65], [0.52, 8.7, 32.4], [-2.87, 3.56, 32.49]], "largest_force_eV_per_A": 0.076}, "run_times": ["structure search with the learned potential PET-MAD and D3 (252 atoms): 895 s on 16 vCPUs (AMD EPYC).", "r²SCAN+rVV10 potentials and edges of a bulk crystal in our DFT code, 2 runs (4 atoms): 3 to 7 s each on 16 vCPUs (AMD EPYC, Intel Xeon).", "HSE06 band edges of a bulk crystal in our DFT code, 2 runs (4 atoms): 4 to 6 s each on 16 vCPUs (AMD EPYC).", "r²SCAN+rVV10 relaxation of a slab in our DFT code, 3 runs (108 to 252 atoms): 69 to 635 s each on 16 vCPUs (Intel Xeon).", "r²SCAN+rVV10 single point of a slab in our DFT code (252 atoms): 252 s on 60 vCPUs (Intel Xeon).", "r²SCAN+rVV10 single point of a slab in our DFT code, 2 runs (108 to 144 atoms): 116 to 198 s each on 16 vCPUs (Intel Xeon)."]}